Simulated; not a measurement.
{"property": "binding of a point defect to a dislocation", "host": "Ta", "host_structure": "bcc", "dislocation": "1/2⟨111⟩ edge dislocation", "burgers_vector": "1/2⟨111⟩, 2.84 Å long", "line": "⟨112⟩", "glide_plane": "{110}", "defect": "Fe in place of Ta", "series": ["Substitutes for Ta, and its vacancy, at the 1/2⟨111⟩ edge dislocation in Ta, by defect", "Fe in place of Ta at the dislocations of Ta, by dislocation", "Substitutional Fe at the 1/2⟨111⟩ edge dislocation in bcc elements, by host"], "definition": "The defect's energy in the perfect crystal less that at its best place found at the core, each over the same cell without it, so that a positive value means attraction. The defect is defined by the atoms added and removed, and may take any shape.", "cell": "A periodic cell of 414 atoms, 8.0 Å long along the line, has two straight dislocations of opposite sign. Each lies 20 Å from the nearest other, and the cell was strained to cancel its mean normal stresses across the line, which leaves shear stresses of up to 0.3 GPa. One dislocation takes the defect.", "method": "Plane-wave PAW DFT in our DFT code, at 0 K, with no vibrations or spin–orbit coupling. Every run has a cutoff of 330 eV (the middle of its fade, and below the program's default for many elements), with our DFT code's larger frozen core for Ta, and Gaussian smearing of 0.25 eV. PBEsol relaxed the structures, at its own lattice. The values in r²SCAN and RPBE are single points on those, scaled to each one's own volume. Each supercell's energy follows our DFT code's search for lower electronic states, magnetic ones included. The reference is a perfect supercell of 216 atoms with the same length along the line. Forces are under 0.02 eV/Å, with the atoms over 11 Å across the line from the defect held, on a 1×1×2 k-mesh that is shifted by a quarter step. Half-shifted meshes of 2×2×8 and 3×3×8 in the two cells, run from the same moments with no new search, change PBEsol's binding by -0.01 eV, which is added to each method's value. They also decide between places within 0.08 eV.", "search": "At the core the learned potential PET-OMat made 47 relaxations, from unlike sites and from random leaps. DFT relaxed 5 structures: the lowest of those and some sites picked for their strain or bonding. The perfect crystal was searched likewise, with 1 in DFT.", "known_errors": "This kind of calculation narrowly missed its check against measurements. r²SCAN gave 9 of 13 bindings within a factor of 1.5 (median error 18%), while H in Al, N in Fe, O in Ta and Ag in Al were 36 to 70% too weak. Differences between like cases had 13 of 16 signs right, but a median error of 53%, where 50% was allowed. That covers only the hosts Al, Fe, Ni, Cu, Ag, Ta and W. In a test with embedded-atom potentials, this cell bound a vacancy 8% more strongly in W and 2% more strongly in Fe than a cell over twice as wide. In 5 DFT repeats, a line at least half as long again changed the binding by 0.015 eV (3%) on average. In 11 random cases, a search twice as wide and from another seed changed none by over 0.03 eV (3%). On nine bindings in Al, Cu, Mo and W, eight of them in smaller cells, r²SCAN in VASP differed by 0.012 eV (2%) on average, and by at most 0.035 eV (9%). On 27 in Al, Nb and Ta it differed by 0.029 eV (4%) on average, and most for Fe, whose moments differed too: by 0.12 eV (14%) in Ta, and by 0.23 eV in Nb, where our DFT code found no binding. In 58 tests of r²SCAN, PBEsol and RPBE on small cells, these settings gave forces within 0.5% of those at 600 eV with the default cores.", "binding_energy_eV": {"PBEsol": 0.83, "r²SCAN": 0.72, "RPBE": 0.76}, "agreement": "All find attraction. They span 0.11 eV, or 14% of their mean size.", "by_place": {"about": "PBEsol's binding at each unlike place that it relaxed, on the relaxations' mesh, plus the finer meshes' change of the best place's binding. So the other rows can be 0.1 eV off.", "columns": ["x from the core's middle (Å)", "y", "the clean site's volume (% over the crystal's)", "nearest atoms", "binding (eV)"], "rows": [[-0.9, -0.9, -3.2, "8 Ta at 2.40–2.97 Å", 0.83], [-1.8, -0.8, -3.3, "7 Ta at 2.40–2.83 Å", 0.79], [0.0, -3.1, -3.8, "12 Ta at 2.58–3.21 Å", 0.37], [-14.5, 0.0, -0.3, "14 Ta at 2.73–3.31 Å", 0.04, "between the dislocations"], [0.5, 2.0, 11.5, "8 Ta at 2.55–3.14 Å", -0.68]]}, "structures_in_PBEsol": {"about": "Of the main states. Atoms are given in Å from the guest, with z along the line, and at the core y normal to {110}. The crystal's nearest neighbours are 2.84 Å apart. A Löwdin charge depends on its basis, and suits only a comparison of the two places.", "clean_core": {"atoms_unlike_the_crystal's_by_common_neighbour_analysis_in_8.04_ang_of_line": {"other": 13}}, "at_the_core": {"ang_from_the_core's_middle": 1.3, "side": "the extra half-plane's (compressed)", "clean_site's_Voronoi_volume_percent_over_the_crystal's": -3.2, "nearest_atoms": "8 Ta at 2.40–2.97 Å", "ang_off_its_site": 0.26, "host_atoms_that_moved_over_0.3_bonds": 0, "Lowdin_charge_e": 0.36, "moment_added_to_the_cell_muB": 0.0, "atoms": ["Fe 0.00 0.00 0.00", "Ta 2.37 0.32 0.13", "Ta -2.38 0.40 -0.06", "Ta 0.85 -2.11 -1.28", "Ta -0.89 -2.09 1.32", "Ta 0.86 0.17 2.69", "Ta -0.83 0.18 -2.70", "Ta 0.25 2.54 1.30", "Ta -0.59 2.58 -1.33", "Ta 1.71 0.27 -2.56", "Ta -1.83 -2.11 -1.33", "Ta -1.69 0.32 2.59", "Ta 1.80 -2.17 1.39", "Ta 2.62 2.73 -1.31", "Ta -2.82 2.80 1.36"]}, "in_the_perfect_crystal": {"nearest_atoms": "14 Ta at 2.75–3.30 Å", "ang_off_its_site": 0.0, "host_atoms_that_moved_over_0.3_bonds": 0, "Lowdin_charge_e": 0.37, "moment_added_to_the_cell_muB": 0.0, "atoms": ["Fe 0.00 0.00 0.00", "Ta 0.92 -2.24 -1.30", "Ta -0.92 2.24 1.30", "Ta 2.75 0.00 -0.01", "Ta -0.92 -2.24 1.30", "Ta -2.75 0.00 0.01", "Ta 0.92 2.24 -1.30", "Ta -0.92 0.00 -2.61", "Ta 0.92 0.00 2.61", "Ta -1.90 -2.32 -1.35", "Ta 1.90 2.32 1.35", "Ta 1.90 -2.32 1.35", "Ta -1.90 2.33 -1.35", "Ta -1.89 0.00 2.71", "Ta 1.89 0.00 -2.71"]}}, "run_times": ["PBEsol relaxation of the host alone in the dipole's cell, with a search for lower electronic states, in our DFT code (414 atoms): 88 s on one H200.", "a search of a defect's sites and shapes, with the learned potential PET-OMat, 2 runs (216 to 414 atoms): 44 to 86 s each on 16 vCPUs (AMD EPYC, Intel Xeon).", "PBEsol relaxation of the defect in the dipole's cell, with a search for lower electronic states, in our DFT code, 5 runs (414 atoms): 74 to 101 s each on one H100.", "PBEsol single point of the host alone in the dipole's cell, on a finer mesh, in our DFT code (414 atoms): 34 s on one H100.", "PBEsol single point of the defect in the dipole's cell, on a finer mesh, in our DFT code, 2 runs (414 atoms): 36 s each on one H100.", "r²SCAN single point of the defect in the dipole's cell, with a search for lower electronic states, in our DFT code (414 atoms): 83 s on one H100.", "r²SCAN single point of the host alone in the dipole's cell, with a search for lower electronic states, in our DFT code (414 atoms): 118 s on one H100.", "RPBE single point of the defect in the dipole's cell, with a search for lower electronic states, in our DFT code (414 atoms): 58 s on one H100.", "RPBE single point of the host alone in the dipole's cell, with a search for lower electronic states, in our DFT code (414 atoms): 64 s on one H200.", "PBEsol relaxation of the host alone in the perfect supercell, with a search for lower electronic states, in our DFT code (216 atoms): 687 s on 16 vCPUs (AMD EPYC).", "PBEsol relaxation of the defect in the perfect supercell, with a search for lower electronic states, in our DFT code (216 atoms): 26 s on one H100.", "PBEsol single point of the host alone in the perfect supercell, on a finer mesh, in our DFT code (216 atoms): 20 s on one H200.", "PBEsol single point of the defect in the perfect supercell, on a finer mesh, in our DFT code (216 atoms): 22 s on one H100.", "r²SCAN single point of the defect in the perfect supercell, with a search for lower electronic states, in our DFT code (216 atoms): 27 s on one H100.", "r²SCAN single point of the host alone in the perfect supercell, with a search for lower electronic states, in our DFT code (216 atoms): 1,145 s on 16 vCPUs (AMD EPYC).", "RPBE single point of the defect in the perfect supercell, with a search for lower electronic states, in our DFT code (216 atoms): 27 s on one H100.", "RPBE single point of the host alone in the perfect supercell, with a search for lower electronic states, in our DFT code (216 atoms): 814 s on 16 vCPUs (AMD EPYC)."]}